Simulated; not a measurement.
{"material": "I4/mmm ZrAl₃(101) on Fm-3m ZrO₂(110)", "family": "metals on semiconductors and insulators", "design": {"substrate": "ZrO2 Fm-3m", "film": "ZrAl3", "fit": 1}, "method": "One abrupt interface between two stoichiometric slabs in vacuum, at 0 K, with the film strained to the substrate. Each crystal was relaxed beforehand in r²SCAN+rVV10 in VASP. The learned potential PET-MAD ranked its faces and endings, and with D3 chose the arrangement, and but for a ferromagnet set the film's thinning and inner displacements and each slab's far face, which DFT holds as they are. r²SCAN+rVV10 in our DFT code (PAW, 480 eV, dipole correction) relaxed up to 6 Å on each side of the interface, and the same atoms of each slab alone, for up to three pairs of endings. The values are those of the pair with the highest work of separation less what its two cuts cost in the potential. Band edges are those of the unstrained bulk crystals in HSE06, plus any spin–orbit shift from r²SCAN in VASP, lined up by the atoms' potentials in each slab's middle, and followed to the interface along any field there.", "check_against_measurements": {"summary": "The barriers were compared with published measurements on 249 pairs, whatever face was measured and with a pair's two barriers related by its measured gap, and were 0.45 eV off for electrons and 0.53 for holes (root mean square), with the largest misses on wide gaps. Their differences between two substrates under one metal beat predicting none, though for electrons only narrowly without the gaps of over 5 eV, but those between two metals on one substrate didn't: they were 0.44 eV off against 0.38, though 70% of those measured at 0.2 eV or more had the right sign. The works were compared with those of 62 pairs, mostly from liquid drops on ceramics or glass and then raised by 28% (the median by which the solid metals' calculated surface energies exceed their liquids' measured surface tensions), and were 0.76 J/m² too high on average, most of all on nitrides, SiC and diamond, and their differences were worse than predicting none (1.04 against 0.54 J/m²). The dipole is unchecked. Where two metals' barriers were calculated to differ by 0.65 eV or more, the measured difference was typically a third of that, so a ranking of metals is the calculation's, and may not hold in real contacts. The 25 electron barriers that were calculated at 0.6 eV or less, with 1.5 eV or more for holes, were 0.5 eV too low on average. About a fifth of the library was added after this comparison: most of its magnets, ordered alloys and semimetals, every crystal of over 24 atoms, and those with Pr, Nd or a noble gas. Eleven electron barriers with those metals, seven of them Cr's, were then 0.77 eV off, or 0.43 without Cr on BN, which was 2.2 eV too low. Three more were stopped unfinished.", "properties": {"electron barrier": {"bar": "missed, with an error in a change of substrate of 0.63 eV, against a bar of 0.40 and 1.31 for predicting no change", "least_change_taken_as_resolved": "0.65 eV"}, "hole barrier": {"bar": "missed, with an error in a change of substrate of 0.80 eV, against a bar of 0.40 and 1.71 for predicting no change", "least_change_taken_as_resolved": "0.8 eV"}}, "failed": {"a barrier's change between two metals on one substrate": "an error of 0.44 eV, against a bar of 0.40 and 0.38 for predicting no change", "work of separation": "an error in a change of 1.04 J/m², against a bar of 0.45 and 0.54 for predicting no change"}}, "warnings": ["Nothing tests whether the two crystals would react, or whether this interface could be grown. Other faces, endings or oxygen contents can give very different values."], "caution": "Some of these results are doubtful; see the notes after them.", "substrate": {"formula": "ZrO2", "space_group": "Fm-3m", "lattice_lengths_A": [5.081, 5.081, 5.081], "face": "(110)", "cells_in_the_ending": 1, "outer_planes_before_relaxing": "ZrO₂, ZrO₂ at 1.8 Å", "hse06_gap_eV": 5.0, "spin_orbit_coupling_included": true, "bare_ionisation_energy_eV": 6.54, "bare_electron_affinity_eV": 1.54}, "film": {"formula": "ZrAl3", "space_group": "I4/mmm", "lattice_lengths_A": [3.994, 3.994, 17.179], "face": "(101)", "cells_in_the_ending": 1, "outer_planes_before_relaxing": "Al, Al at 0.5 Å, Al at 1.0 Å, Zr at 1.5 Å", "bare_work_function_eV": 4.46}, "fit": "3 cells of ZrAl₃(101) on 6 of ZrO₂(110), with [13-1] along [1-1-4], in 109.5 Å² and 270 atoms; the film is strained by +3.9% and −0.2% in the plane and −1.0% along its normal", "values": {"electron_barrier_eV": 0.51, "hole_barrier_eV": 4.48, "work_of_separation_J_per_m2": 1.6, "shortest_distance_across_A": 1.78, "interface_dipole_eV": 2.4}, "standard_errors": {}, "definitions": {"electron_barrier_eV": "The substrate's conduction edge less the Fermi level.", "hole_barrier_eV": "The Fermi level less the substrate's valence edge.", "work_of_separation_J_per_m2": "The energy to part the interface into two relaxed slabs, with the film still strained.", "shortest_distance_across_A": "The shortest distance between an atom of the substrate and one of the film.", "interface_dipole_eV": "How far joining raises the film's levels against the substrate's, from where a common vacuum level puts them."}, "search": ["the learned potential PET-MAD, with D3's dispersion, relaxed 30 placings of 3 pairs of endings, and has a work of separation of 1.96 J/m² for this one", "ZrO₂ ends, before relaxing and in one cell of its face, in ZrO₂, ZrO₂ at 1.8 Å", "ZrAl₃ ends, before relaxing and in one cell of its face, in Al, Al at 0.5 Å, Al at 1.0 Å, Zr at 1.5 Å"], "other_endings": ["in the same DFT with ZrAl₃ ending in Al, Zr at 0.5 Å, Al at 1.0 Å, Zr at 1.4 Å, which ranks 0.11 J/m² behind: electron barrier 0.79 eV, hole barrier 4.21 eV, dipole +1.89 eV and work of separation 1.55 J/m²", "in the same DFT with ZrAl₃ ending in Al, Al at 0.5 Å, Zr at 1.0 Å, Al at 1.5 Å, which ranks 0.16 J/m² behind: electron barrier 0.57 eV, hole barrier 4.43 eV, dipole +2.09 eV and work of separation 1.43 J/m²"], "bonding": "shortest distance across 1.78 Å (Al–O, the film's atom first); contacts within 1.17 times their covalent radii and 0.7 Å of both atoms' shortest: Al–O 6.4 per nm² at 1.78–1.98 Å, Zr–O 1.8 per nm² at 2.17–2.24 Å, Al–Zr 4.6 per nm² at 3.00–3.41 Å", "structure": {"cell_A": [[3.593, 10.161, 0.0], [-10.778, 0.0, 0.0], [0.0, 0.0, 44.8]], "symbols": "Zr O O Zr O O Zr O O Zr O O Zr O O Zr O O Zr O O Zr O O Zr O O Zr O O Zr O O Zr O O Zr O O Zr O O Zr O O Zr O O Zr O O Zr O O Zr O O Zr O O Zr O O Zr O O Zr O O Zr O O Zr O O Zr O O Zr O O Zr O O Zr O O Zr O O Zr O O Zr O O Zr O O Zr O O Zr O O Zr O O Zr O O Zr O O Zr O O Zr O O Zr O O Zr O O Zr O O Zr O O Zr O O Zr O O Zr O O Zr O O Zr O O Zr O O Zr O O Zr O O Zr O O Zr O O Zr O O Zr O O Zr O O Zr O O Zr O O Zr O O Zr O O Zr O O Zr O O Zr O O Zr O O Zr O O Al Al Zr Al Zr Al Al Al Al Al Zr Al Zr Al Al Al Al Al Zr Al Zr Al Al Al Al Al Zr Al Zr Al Al Al Al Al Zr Al Zr Al Al Al Al Al Zr Al Zr Al Al Al Al Al Zr Al Zr Al Al Al Al Al Zr Al Zr Al Al Al Al Al Zr Al Zr Al Al Al", "substrate_atoms": 198, "positions_from_the_learned_potential_A": [[-3.59, 10.16, 7.34], [-5.39, 1.23, 7.08], [-5.39, 3.86, 7.08], [-5.39, 2.54, 8.73], [-7.18, 3.8, 8.91], [-7.18, 1.27, 8.91], [-7.19, 0.0, 10.78], [-5.39, 1.27, 10.71], [-5.39, 3.82, 10.71], [-5.39, 2.54, 12.5], [-7.19, 3.81, 12.5], [-7.19, 1.27, 12.5], [-7.19, 0.0, 14.29], [-5.39, 1.27, 14.29], [-5.39, 3.81, 14.29], [-5.39, 2.54, 16.09], [-7.19, 3.81, 16.09], [-7.19, 1.27, 16.09], [-7.19, 0.0, 17.89], [-5.39, 1.27, 17.89], [-5.39, 3.81, 17.89], [-5.39, 2.54, 19.68], [-7.19, 3.81, 19.68], [-7.19, 1.27, 19.68], [-7.18, 0.0, 21.39], [-5.3, 1.29, 21.62], [-5.51, 3.87, 21.5], [-5.61, 2.65, 23.31], [-7.35, 3.81, 23.52], [-7.3, 1.24, 23.33], [-6.73, 0.13, 25.09], [-5.08, 1.19, 24.68], [-5.34, 3.8, 25.09], [-7.18, 5.08, 7.34], [-5.39, 6.31, 7.08], [-5.39, 8.94, 7.08], [-5.39, 7.62, 8.73], [-7.18, 8.88, 8.91], [-7.18, 6.35, 8.91], [-7.19, 5.08, 10.78], [-5.39, 6.35, 10.71], [-5.39, 8.9, 10.71], [-5.39, 7.62, 12.5], [-7.19, 8.89, 12.5], [-7.19, 6.35, 12.5], [-7.19, 5.08, 14.29], [-5.39, 6.35, 14.29], [-5.39, 8.89, 14.29], [-5.39, 7.62, 16.09], [-7.19, 8.89, 16.09], [-7.19, 6.35, 16.09], [-7.19, 5.08, 17.89], [-5.39, 6.35, 17.89], [-5.39, 8.89, 17.89], [-5.39, 7.62, 19.68], [-7.19, 8.89, 19.68], [-7.19, 6.35, 19.68], [-7.24, 5.09, 21.4], [-5.44, 6.37, 21.52], [-5.28, 8.9, 21.52], [-5.39, 7.5, 23.25], [-7.01, 8.85, 23.34], [-7.31, 6.35, 23.39], [-6.93, 5.18, 25.18], [-5.26, 6.32, 24.96], [-6.38, 8.43, 26.17], [0.0, 10.16, 7.34], [-1.8, 1.23, 7.08], [-1.8, 3.86, 7.08], [-1.79, 2.54, 8.73], [-3.59, 3.8, 8.91], [-3.59, 1.27, 8.91], [-3.59, 0.0, 10.78], [-1.8, 1.27, 10.71], [-1.8, 3.82, 10.71], [-1.8, 2.54, 12.5], [-3.59, 3.81, 12.5], [-3.59, 1.27, 12.5], [-3.59, 0.0, 14.29], [-1.8, 1.27, 14.29], [-1.8, 3.81, 14.29], [-1.8, 2.54, 16.09], [-3.59, 3.81, 16.09], [-3.59, 1.27, 16.09], [-3.59, 0.0, 17.89], [-1.8, 1.27, 17.89], [-1.8, 3.81, 17.89], [-1.8, 2.54, 19.68], [-3.59, 3.81, 19.68], [-3.59, 1.27, 19.68], [-3.58, 0.01, 21.51], [-1.74, 1.24, 21.36], [-1.83, 3.83, 21.46], [-1.76, 2.54, 23.15], [-3.68, 3.54, 23.12], [-2.95, 0.94, 23.39], [0.18, 10.1, 25.12], [-1.67, 0.95, 25.86], [-1.84, 3.66, 24.87], [-3.59, 5.08, 7.34], [-1.8, 6.31, 7.08], [-1.8, 8.94, 7.08], [-1.79, 7.62, 8.73], [-3.59, 8.88, 8.91], [-3.59, 6.35, 8.91], [-3.59, 5.08, 10.78], [-1.8, 6.35, 10.71], [-1.8, 8.9, 10.71], [-1.8, 7.62, 12.5], [-3.59, 8.89, 12.5], [-3.59, 6.35, 12.5], [-3.59, 5.08, 14.29], [-1.8, 6.35, 14.29], [-1.8, 8.89, 14.29], [-1.8, 7.62, 16.09], [-3.59, 8.89, 16.09], [-3.59, 6.35, 16.09], [-3.59, 5.08, 17.89], [-1.8, 6.35, 17.89], [-1.8, 8.89, 17.89], [-1.8, 7.62, 19.68], [-3.59, 8.89, 19.68], [-3.59, 6.35, 19.68], [-3.6, 5.05, 21.39], [-1.71, 6.37, 21.52], [-1.95, 8.89, 21.58], [-1.8, 7.56, 23.38], [-3.65, 8.72, 23.76], [-3.52, 6.2, 23.17], [-3.62, 4.88, 24.79], [-1.85, 6.19, 25.18], [-1.57, 8.86, 25.43], [-7.18, 10.16, 7.34], [-8.98, 1.23, 7.08], [-8.98, 3.86, 7.08], [-8.98, 2.54, 8.73], [0.0, 3.8, 8.91], [0.0, 1.27, 8.91], [-0.0, 0.0, 10.78], [-8.98, 1.27, 10.71], [-8.98, 3.82, 10.71], [-8.98, 2.54, 12.5], [0.0, 3.81, 12.5], [0.0, 1.27, 12.5], [0.0, 0.0, 14.29], [-8.98, 1.27, 14.29], [-8.98, 3.81, 14.29], [-8.98, 2.54, 16.09], [0.0, 3.81, 16.09], [0.0, 1.27, 16.09], [0.0, 0.0, 17.89], [-8.98, 1.27, 17.89], [-8.98, 3.81, 17.89], [-8.98, 2.54, 19.68], [0.0, 3.81, 19.68], [0.0, 1.27, 19.68], [-7.17, 10.16, 21.45], [-9.04, 1.26, 21.49], [-8.91, 3.77, 21.49], [-9.05, 2.51, 23.2], [0.03, 3.8, 23.08], [-0.04, 1.2, 23.42], [3.42, 9.92, 25.13], [-8.92, 0.51, 25.53], [-9.65, 3.07, 25.14], [0.0, 5.08, 7.34], [1.8, 6.31, 7.08], [1.8, 8.94, 7.08], [1.8, 7.62, 8.73], [0.0, 8.88, 8.91], [0.0, 6.35, 8.91], [-0.0, 5.08, 10.78], [1.8, 6.35, 10.71], [1.8, 8.9, 10.71], [1.8, 7.62, 12.5], [-0.0, 8.89, 12.5], [0.0, 6.35, 12.5], [0.0, 5.08, 14.29], [1.8, 6.35, 14.29], [1.8, 8.89, 14.29], [1.8, 7.62, 16.09], [0.0, 8.89, 16.09], [0.0, 6.35, 16.09], [0.0, 5.08, 17.89], [1.8, 6.35, 17.89], [1.8, 8.89, 17.89], [1.8, 7.62, 19.68], [0.0, 8.89, 19.68], [0.0, 6.35, 19.68], [-0.01, 5.11, 21.38], [1.76, 6.32, 21.46], [1.83, 8.86, 21.58], [1.77, 7.61, 23.24], [-0.15, 8.8, 23.24], [0.06, 6.29, 23.42], [-0.1, 4.82, 24.9], [1.71, 5.71, 25.5], [1.74, 8.67, 24.97], [0.41, 7.74, 37.72], [0.43, 5.21, 37.14], [-4.77, 9.16, 36.78], [3.17, 9.7, 36.58], [-8.07, 6.83, 36.02], [-0.28, 7.25, 35.24], [-9.24, 0.92, 34.87], [-6.1, 8.22, 34.51], [1.84, 8.75, 34.06], [1.31, 5.84, 33.47], [-1.72, 6.23, 32.96], [-10.51, 0.02, 32.54], [-7.3, 7.38, 32.13], [0.47, 7.81, 31.66], [-0.06, 4.83, 31.06], [-5.36, 8.74, 30.57], [2.51, 9.32, 30.16], [2.0, 6.34, 29.91], [-0.9, 6.77, 29.21], [-9.86, 0.54, 28.76], [-6.8, 7.81, 28.25], [1.11, 8.44, 28.0], [1.46, 5.9, 27.32], [-4.94, 9.3, 26.9], [-5.58, 0.97, 37.72], [-1.97, 8.6, 37.14], [0.02, 2.38, 36.78], [-2.82, 2.92, 36.58], [-3.28, 0.05, 36.02], [-6.27, 0.48, 35.24], [-0.85, 4.31, 34.87], [-1.31, 1.44, 34.51], [-4.15, 1.98, 34.06], [-1.09, 9.22, 33.47], [-4.11, 9.62, 32.96], [-2.12, 3.41, 32.54], [-2.52, 0.61, 32.12], [-5.51, 0.99, 31.62], [-2.49, 8.26, 31.04], [-0.59, 1.98, 30.54], [-3.39, 2.46, 30.1], [-0.4, 9.72, 29.81], [-3.4, 10.16, 29.09], [-1.35, 3.93, 28.55], [-1.82, 1.1, 28.0], [-4.64, 1.27, 27.86], [-1.57, 8.74, 27.3], [-9.14, 2.12, 26.54], [-7.97, 4.35, 37.72], [-7.95, 1.82, 37.14], [-2.38, 5.77, 36.78], [-5.21, 6.31, 36.58], [-5.67, 3.44, 36.02], [-8.66, 3.87, 35.24], [-3.25, 7.7, 34.87], [-3.71, 4.83, 34.51], [-6.55, 5.37, 34.06], [-7.07, 2.45, 33.47], [0.68, 2.84, 32.96], [-4.52, 6.79, 32.54], [-4.89, 3.96, 32.1], [-7.89, 4.39, 31.63], [-8.45, 1.46, 31.06], [-2.94, 5.35, 30.54], [-5.74, 5.92, 30.2], [-6.36, 2.9, 29.84], [-9.32, 3.37, 29.15], [-3.84, 7.3, 28.63], [-4.26, 4.38, 28.21], [-7.1, 4.97, 28.17], [-6.72, 2.62, 27.23], [-2.21, 5.98, 26.98]], "relaxed_positions_A": [[-3.59, 10.16, 7.34], [-5.39, 1.23, 7.08], [-5.39, 3.86, 7.08], [-5.39, 2.54, 8.73], [-7.18, 3.8, 8.91], [-7.18, 1.27, 8.91], [-7.19, 0.0, 10.78], [-5.39, 1.27, 10.71], [-5.39, 3.82, 10.71], [-5.39, 2.54, 12.5], [-7.19, 3.81, 12.5], [-7.19, 1.27, 12.5], [-7.19, 0.0, 14.29], [-5.39, 1.27, 14.29], [-5.39, 3.81, 14.29], [-5.39, 2.54, 16.09], [-7.19, 3.81, 16.09], [-7.19, 1.27, 16.09], [-7.19, 0.0, 17.89], [-5.39, 1.27, 17.89], [-5.39, 3.81, 17.89], [-5.39, 2.54, 19.68], [-7.19, 3.81, 19.68], [-7.19, 1.27, 19.68], [-7.17, -0.01, 21.47], [-5.3, 1.32, 21.58], [-5.51, 3.88, 21.48], [-5.62, 2.66, 23.29], [-7.38, 3.86, 23.44], [-7.31, 1.25, 23.3], [-6.74, 0.25, 25.18], [-5.04, 1.17, 24.56], [-5.35, 3.83, 24.99], [-7.18, 5.08, 7.34], [-5.39, 6.31, 7.08], [-5.39, 8.94, 7.08], [-5.39, 7.62, 8.73], [-7.18, 8.88, 8.91], [-7.18, 6.35, 8.91], [-7.19, 5.08, 10.78], [-5.39, 6.35, 10.71], [-5.39, 8.9, 10.71], [-5.39, 7.62, 12.5], [-7.19, 8.89, 12.5], [-7.19, 6.35, 12.5], [-7.19, 5.08, 14.29], [-5.39, 6.35, 14.29], [-5.39, 8.89, 14.29], [-5.39, 7.62, 16.09], [-7.19, 8.89, 16.09], [-7.19, 6.35, 16.09], [-7.19, 5.08, 17.89], [-5.39, 6.35, 17.89], [-5.39, 8.89, 17.89], [-5.39, 7.62, 19.68], [-7.19, 8.89, 19.68], [-7.19, 6.35, 19.68], [-7.25, 5.1, 21.48], [-5.43, 6.39, 21.53], [-5.28, 8.9, 21.49], [-5.38, 7.54, 23.28], [-6.98, 8.87, 23.34], [-7.29, 6.36, 23.36], [-6.92, 5.19, 25.19], [-5.24, 6.32, 24.93], [-6.34, 8.39, 26.1], [0.0, 10.16, 7.34], [-1.8, 1.23, 7.08], [-1.8, 3.86, 7.08], [-1.79, 2.54, 8.73], [-3.59, 3.8, 8.91], [-3.59, 1.27, 8.91], [-3.59, 0.0, 10.78], [-1.8, 1.27, 10.71], [-1.8, 3.82, 10.71], [-1.8, 2.54, 12.5], [-3.59, 3.81, 12.5], [-3.59, 1.27, 12.5], [-3.59, 0.0, 14.29], [-1.8, 1.27, 14.29], [-1.8, 3.81, 14.29], [-1.8, 2.54, 16.09], [-3.59, 3.81, 16.09], [-3.59, 1.27, 16.09], [-3.59, 0.0, 17.89], [-1.8, 1.27, 17.89], [-1.8, 3.81, 17.89], [-1.8, 2.54, 19.68], [-3.59, 3.81, 19.68], [-3.59, 1.27, 19.68], [-3.58, -0.01, 21.57], [-1.73, 1.25, 21.34], [-1.82, 3.84, 21.44], [-1.75, 2.54, 23.16], [-3.67, 3.53, 23.08], [-2.9, 0.89, 23.36], [0.16, 10.12, 25.14], [-1.72, 0.99, 25.83], [-1.83, 3.67, 24.86], [-3.59, 5.08, 7.34], [-1.8, 6.31, 7.08], [-1.8, 8.94, 7.08], [-1.79, 7.62, 8.73], [-3.59, 8.88, 8.91], [-3.59, 6.35, 8.91], [-3.59, 5.08, 10.78], [-1.8, 6.35, 10.71], [-1.8, 8.9, 10.71], [-1.8, 7.62, 12.5], [-3.59, 8.89, 12.5], [-3.59, 6.35, 12.5], [-3.59, 5.08, 14.29], [-1.8, 6.35, 14.29], [-1.8, 8.89, 14.29], [-1.8, 7.62, 16.09], [-3.59, 8.89, 16.09], [-3.59, 6.35, 16.09], [-3.59, 5.08, 17.89], [-1.8, 6.35, 17.89], [-1.8, 8.89, 17.89], [-1.8, 7.62, 19.68], [-3.59, 8.89, 19.68], [-3.59, 6.35, 19.68], [-3.59, 5.06, 21.43], [-1.73, 6.38, 21.47], [-1.93, 8.92, 21.54], [-1.83, 7.6, 23.53], [-3.65, 8.78, 23.7], [-3.48, 6.2, 23.17], [-3.63, 4.86, 24.79], [-1.86, 6.2, 25.21], [-1.6, 8.83, 25.42], [-7.18, 10.16, 7.34], [-8.98, 1.23, 7.08], [-8.98, 3.86, 7.08], [-8.98, 2.54, 8.73], [0.0, 3.8, 8.91], [0.0, 1.27, 8.91], [-0.0, 0.0, 10.78], [-8.98, 1.27, 10.71], [-8.98, 3.82, 10.71], [-8.98, 2.54, 12.5], [0.0, 3.81, 12.5], [0.0, 1.27, 12.5], [0.0, 0.0, 14.29], [-8.98, 1.27, 14.29], [-8.98, 3.81, 14.29], [-8.98, 2.54, 16.09], [0.0, 3.81, 16.09], [0.0, 1.27, 16.09], [0.0, 0.0, 17.89], [-8.98, 1.27, 17.89], [-8.98, 3.81, 17.89], [-8.98, 2.54, 19.68], [0.0, 3.81, 19.68], [0.0, 1.27, 19.68], [-7.17, 10.15, 21.53], [-9.05, 1.26, 21.47], [-8.92, 3.77, 21.45], [-9.04, 2.52, 23.19], [0.04, 3.8, 23.08], [-0.04, 1.21, 23.41], [3.4, 9.94, 25.19], [-8.93, 0.53, 25.51], [-9.65, 3.08, 25.13], [0.0, 5.08, 7.34], [1.8, 6.31, 7.08], [1.8, 8.94, 7.08], [1.8, 7.62, 8.73], [0.0, 8.88, 8.91], [0.0, 6.35, 8.91], [-0.0, 5.08, 10.78], [1.8, 6.35, 10.71], [1.8, 8.9, 10.71], [1.8, 7.62, 12.5], [0.0, 8.89, 12.5], [0.0, 6.35, 12.5], [0.0, 5.08, 14.29], [1.8, 6.35, 14.29], [1.8, 8.89, 14.29], [1.8, 7.62, 16.09], [0.0, 8.89, 16.09], [0.0, 6.35, 16.09], [0.0, 5.08, 17.89], [1.8, 6.35, 17.89], [1.8, 8.89, 17.89], [1.8, 7.62, 19.68], [0.0, 8.89, 19.68], [0.0, 6.35, 19.68], [-0.04, 5.14, 21.42], [1.75, 6.32, 21.44], [1.83, 8.85, 21.59], [1.74, 7.58, 23.28], [-0.16, 8.77, 23.24], [0.03, 6.27, 23.41], [-0.08, 4.8, 24.92], [1.73, 5.77, 25.41], [1.75, 8.71, 24.92], [0.36, 7.73, 37.73], [0.38, 5.2, 37.15], [-4.82, 9.14, 36.79], [3.12, 9.68, 36.59], [-8.12, 6.81, 36.03], [-0.33, 7.24, 35.24], [-9.29, 0.91, 34.88], [-6.15, 8.21, 34.52], [1.79, 8.74, 34.07], [1.26, 5.82, 33.48], [-1.77, 6.22, 32.97], [-10.56, 0.01, 32.55], [-7.37, 7.36, 32.14], [0.41, 7.79, 31.65], [-0.12, 4.81, 31.05], [-5.43, 8.74, 30.58], [2.47, 9.29, 30.18], [1.96, 6.35, 29.88], [-0.94, 6.76, 29.17], [-9.91, 0.55, 28.72], [-6.84, 7.82, 28.21], [1.08, 8.44, 27.96], [1.5, 5.96, 27.25], [-4.98, 9.29, 26.86], [-5.63, 0.95, 37.73], [-2.02, 8.58, 37.15], [-0.03, 2.37, 36.79], [-2.87, 2.91, 36.59], [-3.33, 0.04, 36.03], [-6.32, 0.46, 35.24], [-0.9, 4.3, 34.88], [-1.36, 1.43, 34.52], [-4.2, 1.96, 34.07], [-1.14, 9.21, 33.48], [-4.16, 9.61, 32.97], [-2.17, 3.39, 32.55], [-2.58, 0.59, 32.13], [-5.56, 0.97, 31.63], [-2.55, 8.24, 31.05], [-0.63, 1.97, 30.54], [-3.43, 2.45, 30.1], [-0.44, 9.72, 29.79], [-3.44, 10.15, 29.04], [-1.4, 3.9, 28.55], [-1.85, 1.05, 28.0], [-4.66, 1.28, 27.83], [-1.59, 8.74, 27.28], [-9.12, 2.13, 26.53], [-8.02, 4.34, 37.73], [-8.01, 1.81, 37.15], [-2.43, 5.76, 36.79], [-5.26, 6.3, 36.59], [-5.72, 3.43, 36.03], [-8.72, 3.85, 35.24], [-3.3, 7.68, 34.88], [-3.76, 4.82, 34.52], [-6.6, 5.35, 34.07], [-7.12, 2.44, 33.48], [0.63, 2.83, 32.97], [-4.57, 6.78, 32.55], [-4.96, 3.94, 32.11], [-7.95, 4.37, 31.61], [-8.51, 1.45, 31.05], [-2.99, 5.34, 30.56], [-5.8, 5.92, 30.21], [-6.4, 2.87, 29.83], [-9.36, 3.37, 29.1], [-3.89, 7.29, 28.66], [-4.3, 4.42, 28.23], [-7.12, 4.96, 28.17], [-6.73, 2.62, 27.2], [-2.27, 5.97, 26.98]], "largest_force_eV_per_A": 0.043}, "notes_on_the_results": {"known_limit": "The crystals have begun to react or mix, which the values include, where atoms have lost at least half of their shortest bonds to their own crystal and are bonded to the other: 1 O of ZrO₂ (from Zr to Al). Against measurements of liquid metals on crystals with a gap, this method's works of separation did worse than predicting no change. They are those of ideal, clean faces, and can be many times the measured ones, above all on diamond, SiC and nitrides. Where a line on other endings gives only their values, their warnings weren't printed. Such an ending may have a field, charge in its bands, next to no gap or rearranged atoms, as about half of those in a test of junctions did. Our DFT code often warns that a k-mesh, which is shifted off Γ, lacks the crystal's symmetry. For 107 bulk crystals with that warning, the HSE06 gaps were within 0.1 eV of VASP's. Its effect on the slabs is untested.", "warnings": ["The interface has rearranged, moving an atom of O in ZrO₂ by 1.5 Å and an atom of Al in ZrAl₃ by 1.6 Å. The work includes that, and another search could end elsewhere."]}, "run_times": ["structure search with the learned potential PET-MAD and D3 (270 atoms): 1,241 s on 16 vCPUs (AMD EPYC).", "r²SCAN+rVV10 potentials and edges of a bulk crystal in our DFT code (3 atoms): 3 s on 16 vCPUs (AMD EPYC).", "HSE06 band edges of a bulk crystal in our DFT code (3 atoms): 7 s on 16 vCPUs (Intel Xeon).", "r²SCAN+rVV10 relaxation of a slab in our DFT code, 7 runs (72 to 270 atoms): 42 to 1,498 s each on 16 vCPUs (AMD EPYC, Intel Xeon).", "r²SCAN+rVV10 single point of a slab in our DFT code, 4 runs (198 to 270 atoms): 165 to 478 s each on 60 vCPUs (AMD EPYC).", "r²SCAN+rVV10 single point of a slab in our DFT code, 3 runs (72 atoms): 34 to 67 s each on 16 vCPUs (AMD EPYC)."]}